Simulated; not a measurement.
{"material": "P2₁2₁2₁ As₂O₅(100) on Cmm2 V₂MoO₈(010)", "family": "junctions of semiconductors and insulators", "design": {"substrate": "V2MoO8", "film": "As2O5", "fit": 1}, "method": "One abrupt interface between two stoichiometric slabs in vacuum, at 0 K, with the film strained to the substrate. Indices are on the axes of each space group's standard setting. Each crystal was relaxed beforehand in r²SCAN+rVV10 in VASP. The learned potential PET-MAD ranked its faces and endings, and with D3 chose the arrangement, and but for magnetic metals and some other magnets set the film's thinning and inner displacements and each slab's far face, which DFT holds as they are. r²SCAN+rVV10 in our DFT code (PAW, 480 eV, dipole correction) relaxed up to 6 Å on each side of the interface, and the same atoms of each slab alone, for up to three pairs of endings. The values are those of the pair with the highest work of separation less the cost of its two cuts, which is the potential's less what the bare slabs gain in DFT. Band edges are those of the unstrained bulk crystals in HSE06, plus any spin–orbit shift from r²SCAN in VASP, lined up by the atoms' potentials in each slab's middle, and followed to the interface along any field there.", "check_against_measurements": {"summary": "The valence offsets were compared with published measurements on 103 pairs, whatever face was measured, and the conduction offsets on 40, many of them derived from measured gaps. They were 0.91 and 0.93 eV off (root mean square). Half of the valence offsets were within 0.38 eV, but 19 missed by over 1 eV, and the worst by 3.9 eV. Sorted afterwards, those with a face that is said to be made neutral by a partly filled plane, or with a warning of a field, did no better than predicting no change, and those with a gap of over 6 eV were about 1.2 eV off. The work and the dipole are unchecked. About a fifth of the library was added after this comparison: most of its magnets, ordered alloys and semimetals, every crystal of over 24 atoms, and those with Pr, Nd or a noble gas.", "properties": {"valence offset": {"bar": "missed, with a mean error in a change of 0.92 eV, against a bar of 0.35 and 1.76 for predicting no change", "least_change_taken_as_resolved": "0.95 eV"}, "conduction offset": {"bar": "missed, with a mean error in a change of 0.70 eV, against a bar of 0.35 and 1.42 for predicting no change", "least_change_taken_as_resolved": "0.95 eV"}}}, "known_limit": "Our DFT code often warns that a k-mesh, which is shifted off Γ, lacks the crystal's symmetry. For 107 bulk crystals with that warning, the HSE06 gaps were within 0.1 eV of VASP's. Its effect on the slabs is untested.", "warnings": ["Only those faces of As₂O₅ that have small cells were tried, so it may have one of lower energy.", "Nothing tests how far the two crystals would react in time, or whether this interface could be grown. Other faces, endings or oxygen contents can give very different values."], "caution": "Some of these results are doubtful; see the notes after them.", "substrate": {"formula": "V2MoO8", "space_group": "Cmm2", "lattice_lengths_A": [3.654, 19.198, 3.999], "face": "(010)", "cells_in_the_ending": 1, "outer_planes_before_relaxing": "O, VO at 0.4 Å, O at 2.1 Å", "on_the_relaxed_bare_face": "each element's outermost atom lies at a depth of 0.0 Å for O, 1.1 Å for V and 4.6 Å for Mo", "hse06_gap_eV": 1.95, "r2scan_rvv10_gap_without_spin_orbit_coupling_eV": 1.01, "spin_orbit_coupling_included": true, "bare_ionisation_energy_eV": 8.7, "bare_electron_affinity_eV": 6.75}, "film": {"formula": "As2O5", "space_group": "P2_12_12_1", "lattice_lengths_A": [4.635, 8.477, 8.655], "face": "(100)", "cells_in_the_ending": 1, "outer_planes_before_relaxing": "O, O₂ at 0.8 Å, As₂O at 1.2 Å, O at 1.4 Å (the cut goes through a plane of As₂O₃, and leaves it partly filled, with As₂O₂)", "on_the_relaxed_bare_face": "each element's outermost atom lies at a depth of 0.0 Å for O and 1.2 Å for As", "note": "The lattice lengths are the unstrained crystal's, and the bare levels the strained film's.", "hse06_gap_eV": 3.79, "r2scan_rvv10_gap_without_spin_orbit_coupling_eV": 2.52, "spin_orbit_coupling_included": true, "bare_ionisation_energy_eV": 9.84, "bare_electron_affinity_eV": 6.05}, "fit": "1 cell of As₂O₅(100) on 5 of V₂MoO₈(010), with [010] along [201], in 73.1 Å² and 277 atoms; the film is strained by +3.8% and −4.1% in the plane and +0.6% along its normal", "values": {"valence_offset_eV": -1.71, "conduction_offset_eV": 0.13, "work_of_separation_J_per_m2": 0.8, "shortest_distance_across_A": 1.65, "interface_dipole_eV": -0.58, "alignment": "between types I and II, as the two conduction edges are nearly level"}, "standard_errors": {}, "definitions": {"valence_offset_eV": "The film's valence edge less the substrate's.", "conduction_offset_eV": "The film's conduction edge less the substrate's.", "work_of_separation_J_per_m2": "The energy to part the interface into two relaxed slabs, with the film still strained.", "shortest_distance_across_A": "The shortest distance between an atom of the substrate and one of the film.", "interface_dipole_eV": "How far joining raises the film's levels against the substrate's, from where a common vacuum level puts them."}, "search": ["the learned potential PET-MAD, with D3's dispersion, relaxed 48 placings of 3 pairs of endings, and has a work of separation of 0.38 J/m² for this one", "V₂MoO₈ ends, before relaxing and in one cell of its face, in O, VO at 0.4 Å, O at 2.1 Å", "As₂O₅ ends, before relaxing and in one cell of its face, in O, O₂ at 0.8 Å, As₂O at 1.2 Å, O at 1.4 Å (the cut goes through a plane of As₂O₃, and leaves it partly filled, with As₂O₂)", "As₂O₅ is chiral, and the search may have laid it in either hand"], "other_endings": ["in the same DFT with As₂O₅ ending in AsO, AsO₂ at 1.2 Å, O at 1.4 Å, O at 1.8 Å (the cut goes through a plane of As₂O₃, and leaves it partly filled, with AsO), which ranks 0.70 J/m² behind: valence offset +0.12 eV, conduction offset +1.96 eV, dipole +0.69 eV and work of separation 0.20 J/m², with a bare ionisation energy of 9.27 eV for As₂O₅ and As–O nearest across (its joined cell's furthest atom, of O, moved 1.73 Å; less sure, for next to no gap in the joined cell, states deep in a bare slab's gap, a rearranged joined cell, a rearranged bare slab and the start of a reaction or of mixing)", "in the same DFT with As₂O₅ ending in AsO, O₂ at 0.9 Å, AsO₂ at 1.3 Å, AsO₂ at 2.2 Å (the cut goes through a plane of As₂O₃, and leaves it partly filled, with AsO), which ranks 0.81 J/m² behind: valence offset +0.02 eV, conduction offset +1.86 eV, dipole +0.17 eV and work of separation 0.07 J/m², with a bare ionisation energy of 8.85 eV for As₂O₅ and As–O nearest across (its joined cell's furthest atom, of O, moved 1.58 Å; less sure, for next to no gap in the joined cell, states deep in a bare slab's gap, a rearranged joined cell, a rearranged bare slab and the start of a reaction or of mixing)"], "bonding": "shortest distance across 1.65 Å (As–O, the film's atom first); contacts within 1.17 times their covalent radii and 0.7 Å of both atoms' shortest: As–O 1.4 per nm² at 1.65 Å, O–V 4.1 per nm² at 1.92–2.18 Å", "structure": {"cell_A": [[-7.308, 3.999, 0.0], [-3.654, -7.998, 0.0], [0.0, 0.0, 61.44]], "symbols": "O V O O Mo O O O O V O O V O O Mo O O O O V O O V O O Mo O O O O V O O V O O Mo O O O O V O O V O O Mo O O O O V O O V O O Mo O O O O V O O V O O Mo O O O O V O O V O O Mo O O O O V O O V O O Mo O O O O V O O V O O Mo O O O O V O O V O O Mo O O O O V O O V O O Mo O O O O V O O V O O Mo O O O O V O O V O O Mo O O O O V O O V O O Mo O O O O V O O O O As As O O O O As As O O O O O O As As O O O O As As O O O O O O As As O O O O As As O O O O O O As As O O O O As As O O O O O O As As O O O O As As O O O O O O As As O O O O As As O O O O O O As As O O O O As As O O O O O O As As O O O O As As O O O", "substrate_atoms": 165, "positions_from_the_learned_potential_A": [[-5.6, -0.55, 6.75], [-3.59, -0.22, 7.15], [-7.37, -2.63, 6.92], [-7.31, -0.4, 8.89], [-7.44, -0.09, 10.76], [-7.39, -2.39, 10.76], [-5.54, -0.47, 10.77], [-3.65, -0.39, 12.63], [-7.31, -2.42, 14.35], [-7.31, -0.03, 14.36], [-5.48, -0.35, 14.76], [-7.31, -0.35, 16.34], [-5.48, -0.03, 16.74], [-5.48, -2.42, 16.75], [-5.48, -0.39, 18.47], [-5.48, -0.1, 20.35], [-5.48, -2.4, 20.35], [-7.31, -0.46, 20.35], [-5.48, -0.39, 22.22], [-5.48, -2.42, 23.95], [-5.48, -0.03, 23.96], [-7.31, -0.35, 24.36], [-5.48, -0.35, 25.94], [-3.65, -0.03, 26.34], [-7.31, -2.42, 26.35], [-7.31, -0.39, 28.07], [-7.48, -0.13, 29.99], [-7.45, -2.36, 29.92], [-5.51, -0.44, 29.92], [-3.56, -0.5, 31.8], [-7.8, -3.12, 34.01], [-7.22, -0.17, 33.58], [-5.39, -0.52, 33.84], [-9.26, -4.55, 6.75], [-7.24, -4.22, 7.15], [-7.37, 1.37, 6.92], [-7.31, 3.6, 8.89], [-0.13, -0.09, 10.76], [-7.39, 1.61, 10.76], [-9.19, -4.47, 10.77], [-7.31, -4.39, 12.63], [-7.31, 1.58, 14.35], [-7.31, 3.97, 14.36], [-9.14, -4.35, 14.76], [-7.31, 3.65, 16.34], [-9.14, -4.03, 16.74], [-5.48, 1.58, 16.75], [-9.14, -4.39, 18.47], [-9.14, -4.1, 20.35], [-5.48, 1.6, 20.35], [-7.31, 3.53, 20.35], [-9.14, -4.39, 22.22], [-5.48, 1.58, 23.95], [-9.14, -4.03, 23.96], [-7.31, 3.65, 24.36], [-9.14, -4.35, 25.94], [-7.31, -4.03, 26.34], [-7.31, 1.58, 26.35], [-7.31, 3.6, 28.07], [-0.12, -0.11, 30.03], [-7.39, 1.57, 30.02], [-9.21, -4.53, 29.9], [-7.32, -4.33, 31.8], [-7.3, 1.4, 33.65], [-4.13, -7.73, 33.54], [-10.41, -4.17, 34.71], [-1.95, -0.55, 6.75], [-7.24, 3.78, 7.15], [-3.72, -2.63, 6.92], [-3.66, -0.4, 8.89], [-3.78, -0.09, 10.76], [-3.74, -2.39, 10.76], [-1.88, -0.47, 10.77], [-7.31, 3.6, 12.63], [-3.65, -2.42, 14.35], [-3.65, -0.03, 14.36], [-1.83, -0.35, 14.76], [-3.65, -0.35, 16.34], [-1.83, -0.03, 16.74], [-1.83, -2.42, 16.75], [-1.83, -0.39, 18.47], [-1.83, -0.1, 20.35], [-1.83, -2.4, 20.35], [-3.65, -0.46, 20.35], [-1.83, -0.39, 22.22], [-1.83, -2.42, 23.95], [-1.83, -0.03, 23.96], [-3.65, -0.35, 24.36], [-1.83, -0.35, 25.94], [-7.31, 3.97, 26.34], [-3.65, -2.42, 26.35], [-3.65, -0.39, 28.07], [-3.77, -0.13, 29.9], [-3.78, -2.33, 29.82], [-1.87, -0.54, 29.88], [-7.38, 3.64, 31.86], [-3.29, -2.49, 33.81], [-3.79, 0.0, 33.41], [-2.16, -0.12, 34.17], [-5.6, -4.55, 6.75], [-3.59, -4.22, 7.15], [-3.72, 1.37, 6.92], [-7.31, -4.4, 8.89], [-7.44, -4.09, 10.76], [-3.74, 1.61, 10.76], [-5.54, -4.47, 10.77], [-3.65, -4.39, 12.63], [-3.65, 1.58, 14.35], [-7.31, -4.03, 14.36], [-5.48, -4.35, 14.76], [-7.31, -4.35, 16.34], [-5.48, -4.03, 16.74], [-5.48, -6.42, 16.75], [-5.48, -4.39, 18.47], [-5.48, -4.1, 20.35], [-5.48, -6.39, 20.35], [-7.31, -4.46, 20.35], [-5.48, -4.39, 22.22], [-5.48, -6.42, 23.95], [-5.48, -4.03, 23.96], [-7.31, -4.35, 24.36], [-5.48, -4.35, 25.94], [-3.65, -4.03, 26.34], [-3.65, 1.58, 26.35], [-7.31, -4.39, 28.07], [-7.47, -4.06, 30.05], [-3.68, 1.56, 30.0], [-5.57, -4.46, 29.85], [-3.74, -4.13, 31.78], [-3.97, 1.65, 33.35], [-7.02, -4.49, 33.77], [-5.45, -4.11, 33.69], [-9.26, -0.55, 6.75], [-7.24, -0.22, 7.15], [-3.72, -6.63, 6.92], [-3.66, -4.4, 8.89], [-3.78, -4.09, 10.76], [-3.74, -6.39, 10.76], [-9.19, -0.47, 10.77], [-7.31, -0.39, 12.63], [-3.65, -6.42, 14.35], [-3.65, -4.03, 14.36], [-9.14, -0.35, 14.76], [-3.65, -4.35, 16.34], [-9.14, -0.03, 16.74], [-9.14, -2.42, 16.75], [-9.14, -0.39, 18.47], [-9.14, -0.1, 20.35], [-9.14, -2.4, 20.35], [-3.65, -4.46, 20.35], [-9.14, -0.39, 22.22], [-9.14, -2.42, 23.95], [-9.14, -0.03, 23.96], [-3.65, -4.35, 24.36], [-9.14, -0.35, 25.94], [-7.31, -0.03, 26.34], [-3.65, -6.42, 26.35], [-3.65, -4.39, 28.07], [-3.85, -4.02, 30.02], [-3.76, -6.42, 30.01], [-9.22, -0.44, 29.97], [-7.18, -0.52, 31.79], [-4.03, -6.11, 33.42], [-3.39, -4.08, 33.71], [-9.1, -0.56, 33.47], [-4.33, 2.19, 54.69], [-7.12, 2.27, 53.93], [-2.18, -0.24, 53.72], [-5.18, -4.32, 53.48], [-5.38, 2.01, 53.49], [-8.0, 1.19, 53.54], [-5.71, 0.46, 52.75], [-4.54, -5.84, 52.76], [-6.55, -3.96, 52.45], [-1.84, 0.71, 52.48], [-7.35, 0.41, 52.05], [-4.1, -3.18, 52.5], [-8.88, -4.9, 52.15], [-3.31, 1.43, 51.88], [-9.02, -0.27, 51.75], [-6.75, -1.14, 51.45], [-0.87, 0.08, 51.18], [-7.34, -4.95, 51.18], [-3.07, -3.37, 51.2], [-7.26, 1.62, 50.87], [-2.62, -1.75, 50.9], [-8.03, -3.38, 50.36], [-5.86, -5.05, 50.17], [-7.1, -2.02, 50.02], [-1.14, -1.25, 49.98], [-4.52, 2.06, 49.89], [-3.54, -4.19, 49.81], [-5.5, -2.47, 49.65], [-6.97, 3.39, 49.16], [-2.19, -0.1, 49.01], [-7.99, -1.08, 48.95], [-5.16, -4.11, 48.85], [-5.69, 2.35, 48.74], [-1.42, -2.57, 48.75], [-6.12, 0.72, 48.49], [-4.5, -5.64, 48.04], [-6.62, -3.92, 47.85], [-1.75, 0.93, 47.74], [-7.71, 0.34, 47.71], [-4.31, -3.02, 47.61], [-8.91, -4.78, 47.38], [-3.29, 1.47, 47.28], [-9.22, -0.33, 46.95], [-6.66, -0.88, 46.73], [-0.86, 0.15, 46.53], [-7.31, -4.88, 46.5], [-3.16, -3.3, 46.43], [-7.43, 1.62, 46.44], [-2.7, -1.68, 46.16], [-7.95, -3.31, 45.72], [-5.86, -5.03, 45.52], [-7.04, -1.89, 45.42], [-1.1, -1.3, 45.38], [-4.52, 2.06, 45.27], [-3.57, -4.18, 45.05], [-5.5, -2.44, 44.96], [-6.91, 3.37, 44.62], [-2.13, -0.08, 44.38], [-7.94, -1.11, 44.21], [-5.17, -4.09, 44.17], [-5.66, 2.34, 44.1], [-1.38, -2.58, 44.1], [-6.12, 0.72, 43.83], [-4.5, -5.64, 43.38], [-6.62, -3.92, 43.19], [-1.75, 0.93, 43.07], [-7.71, 0.34, 43.04], [-4.31, -3.02, 42.94], [-8.91, -4.78, 42.72], [-3.29, 1.47, 42.62], [-9.22, -0.33, 42.29], [-6.66, -0.88, 42.06], [-0.86, 0.15, 41.87], [-7.31, -4.88, 41.84], [-3.16, -3.3, 41.76], [-7.43, 1.62, 41.77], [-2.7, -1.68, 41.49], [-7.95, -3.32, 41.08], [-5.8, -5.01, 40.92], [-7.03, -1.91, 40.77], [-1.12, -1.32, 40.7], [-4.43, 2.14, 40.5], [-3.55, -4.18, 40.39], [-5.5, -2.45, 40.25], [-6.94, 3.36, 39.9], [-2.18, -0.11, 39.69], [-8.11, -1.1, 39.76], [-5.13, -4.15, 39.49], [-5.7, 2.3, 39.42], [-1.46, -2.59, 39.48], [-6.2, 0.7, 39.4], [-4.56, -5.73, 38.71], [-6.66, -4.02, 38.58], [-1.88, 0.9, 38.37], [-7.77, 0.23, 38.51], [-4.32, -3.19, 38.2], [-9.02, -4.98, 37.89], [-3.37, 1.48, 37.85], [-9.24, -0.4, 37.67], [-6.64, -0.94, 37.76], [-1.0, 0.13, 37.14], [-7.44, -4.7, 37.17], [-3.23, -3.53, 36.94], [-7.41, 1.5, 37.29], [-2.71, -1.93, 36.64], [-8.03, -3.06, 36.71], [-7.07, -5.25, 35.63], [-6.83, -1.85, 36.32], [-1.0, -1.46, 36.19], [-3.57, -4.49, 35.63], [-5.41, -2.52, 35.89], [-7.56, -0.68, 35.33]], "relaxed_positions_A": [[-5.6, -0.55, 6.75], [-3.59, -0.22, 7.15], [-7.37, -2.63, 6.92], [-7.31, -0.4, 8.89], [-7.44, -0.09, 10.76], [-7.39, -2.39, 10.76], [-5.54, -0.47, 10.77], [-3.65, -0.39, 12.63], [-7.31, -2.42, 14.35], [-7.31, -0.03, 14.36], [-5.48, -0.35, 14.76], [-7.31, -0.35, 16.34], [-5.48, -0.03, 16.74], [-5.48, -2.42, 16.75], [-5.48, -0.39, 18.47], [-5.48, -0.1, 20.35], [-5.48, -2.4, 20.35], [-7.31, -0.46, 20.35], [-5.48, -0.39, 22.22], [-5.48, -2.42, 23.95], [-5.48, -0.03, 23.96], [-7.31, -0.35, 24.36], [-5.48, -0.35, 25.94], [-3.65, -0.03, 26.34], [-7.31, -2.42, 26.35], [-7.31, -0.39, 28.07], [-7.5, -0.17, 29.95], [-7.51, -2.42, 29.84], [-5.53, -0.45, 29.84], [-3.68, -0.23, 31.8], [-7.7, -3.1, 34.04], [-7.4, -0.27, 33.41], [-5.42, -0.49, 33.83], [-9.26, -4.55, 6.75], [-7.24, -4.22, 7.15], [-7.37, 1.37, 6.92], [-7.31, 3.6, 8.89], [-0.13, -0.09, 10.76], [-7.39, 1.61, 10.76], [-9.19, -4.47, 10.77], [-7.31, -4.39, 12.63], [-7.31, 1.58, 14.35], [-7.31, 3.97, 14.36], [-9.14, -4.35, 14.76], [-7.31, 3.65, 16.34], [-9.14, -4.03, 16.74], [-5.48, 1.58, 16.75], [-9.14, -4.39, 18.47], [-9.14, -4.1, 20.35], [-5.48, 1.6, 20.35], [-7.31, 3.53, 20.35], [-9.14, -4.39, 22.22], [-5.48, 1.58, 23.95], [-9.14, -4.03, 23.96], [-7.31, 3.65, 24.36], [-9.14, -4.35, 25.94], [-7.31, -4.03, 26.34], [-7.31, 1.58, 26.35], [-7.31, 3.6, 28.07], [-0.16, -0.13, 29.92], [-7.44, 1.54, 30.1], [-9.28, -4.53, 30.11], [-7.18, -4.3, 31.77], [-7.54, 1.3, 33.3], [-4.32, -7.94, 33.6], [-10.86, -4.9, 35.06], [-1.95, -0.55, 6.75], [-7.24, 3.78, 7.15], [-3.72, -2.63, 6.92], [-3.66, -0.4, 8.89], [-3.78, -0.09, 10.76], [-3.74, -2.39, 10.76], [-1.88, -0.47, 10.77], [-7.31, 3.6, 12.63], [-3.65, -2.42, 14.35], [-3.65, -0.03, 14.36], [-1.83, -0.35, 14.76], [-3.65, -0.35, 16.34], [-1.83, -0.03, 16.74], [-1.83, -2.42, 16.75], [-1.83, -0.39, 18.47], [-1.83, -0.1, 20.35], [-1.83, -2.4, 20.35], [-3.65, -0.46, 20.35], [-1.83, -0.39, 22.22], [-1.83, -2.42, 23.95], [-1.83, -0.03, 23.96], [-3.65, -0.35, 24.36], [-1.83, -0.35, 25.94], [-7.31, 3.97, 26.34], [-3.65, -2.42, 26.35], [-3.65, -0.39, 28.07], [-3.82, -0.08, 29.87], [-3.8, -2.36, 29.98], [-1.91, -0.53, 29.93], [-7.62, 3.72, 31.98], [-3.19, -2.57, 33.6], [-3.98, 0.23, 33.39], [-2.35, 0.01, 34.14], [-5.6, -4.55, 6.75], [-3.59, -4.22, 7.15], [-3.72, 1.37, 6.92], [-7.31, -4.4, 8.89], [-7.44, -4.09, 10.76], [-3.74, 1.61, 10.76], [-5.54, -4.47, 10.77], [-3.65, -4.39, 12.63], [-3.65, 1.58, 14.35], [-7.31, -4.03, 14.36], [-5.48, -4.35, 14.76], [-7.31, -4.35, 16.34], [-5.48, -4.03, 16.74], [-5.48, -6.42, 16.75], [-5.48, -4.39, 18.47], [-5.48, -4.1, 20.35], [-5.48, -6.39, 20.35], [-7.31, -4.46, 20.35], [-5.48, -4.39, 22.22], [-5.48, -6.42, 23.95], [-5.48, -4.03, 23.96], [-7.31, -4.35, 24.36], [-5.48, -4.35, 25.94], [-3.65, -4.03, 26.34], [-3.65, 1.58, 26.35], [-7.31, -4.39, 28.07], [-7.49, -4.12, 29.98], [-3.76, 1.63, 29.89], [-5.59, -4.48, 29.8], [-3.78, -4.4, 31.76], [-4.28, 1.9, 33.47], [-6.98, -4.46, 33.63], [-5.33, -4.29, 33.74], [-9.26, -0.55, 6.75], [-7.24, -0.22, 7.15], [-3.72, -6.63, 6.92], [-3.66, -4.4, 8.89], [-3.78, -4.09, 10.76], [-3.74, -6.39, 10.76], [-9.19, -0.47, 10.77], [-7.31, -0.39, 12.63], [-3.65, -6.42, 14.35], [-3.65, -4.03, 14.36], [-9.14, -0.35, 14.76], [-3.65, -4.35, 16.34], [-9.14, -0.03, 16.74], [-9.14, -2.42, 16.75], [-9.14, -0.39, 18.47], [-9.14, -0.1, 20.35], [-9.14, -2.4, 20.35], [-3.65, -4.46, 20.35], [-9.14, -0.39, 22.22], [-9.14, -2.42, 23.95], [-9.14, -0.03, 23.96], [-3.65, -4.35, 24.36], [-9.14, -0.35, 25.94], [-7.31, -0.03, 26.34], [-3.65, -6.42, 26.35], [-3.65, -4.39, 28.07], [-3.87, -4.07, 29.97], [-3.78, -6.44, 29.95], [-9.24, -0.48, 29.98], [-7.09, -0.73, 31.72], [-3.85, -6.44, 33.86], [-3.43, -4.13, 33.57], [-9.12, -0.78, 33.4], [-3.96, 2.29, 54.69], [-6.75, 2.37, 53.93], [-1.81, -0.14, 53.72], [-4.81, -4.22, 53.48], [-5.01, 2.11, 53.49], [-7.63, 1.29, 53.55], [-5.34, 0.56, 52.76], [-4.17, -5.74, 52.76], [-6.19, -3.87, 52.45], [-1.48, 0.81, 52.48], [-6.98, 0.51, 52.06], [-3.73, -3.08, 52.5], [-8.52, -4.8, 52.15], [-2.94, 1.53, 51.88], [-8.66, -0.17, 51.76], [-6.38, -1.04, 51.45], [-0.5, 0.18, 51.18], [-6.98, -4.85, 51.18], [-2.7, -3.27, 51.2], [-6.9, 1.72, 50.87], [-2.26, -1.65, 50.9], [-7.67, -3.28, 50.36], [-5.49, -4.95, 50.17], [-6.73, -1.92, 50.02], [-0.77, -1.15, 49.98], [-4.16, 2.16, 49.89], [-3.18, -4.09, 49.81], [-5.14, -2.37, 49.65], [-6.61, 3.49, 49.16], [-1.83, 0.0, 49.01], [-7.63, -0.98, 48.95], [-4.79, -4.01, 48.85], [-5.33, 2.45, 48.75], [-1.05, -2.47, 48.75], [-5.75, 0.82, 48.49], [-4.14, -5.54, 48.05], [-6.26, -3.82, 47.86], [-1.38, 1.03, 47.74], [-7.35, 0.44, 47.71], [-3.94, -2.92, 47.61], [-8.54, -4.68, 47.38], [-2.93, 1.57, 47.28], [-8.85, -0.23, 46.95], [-6.3, -0.78, 46.73], [-0.49, 0.25, 46.54], [-6.95, -4.78, 46.5], [-2.8, -3.2, 46.43], [-7.06, 1.72, 46.44], [-2.34, -1.58, 46.16], [-7.58, -3.21, 45.72], [-5.49, -4.93, 45.53], [-6.68, -1.79, 45.42], [-0.74, -1.2, 45.38], [-4.15, 2.16, 45.28], [-3.21, -4.08, 45.05], [-5.13, -2.34, 44.96], [-6.55, 3.47, 44.62], [-1.77, 0.02, 44.38], [-7.57, -1.01, 44.22], [-4.8, -3.99, 44.17], [-5.3, 2.44, 44.1], [-1.02, -2.48, 44.11], [-5.75, 0.82, 43.83], [-4.14, -5.54, 43.38], [-6.26, -3.82, 43.19], [-1.38, 1.03, 43.08], [-7.35, 0.44, 43.05], [-3.94, -2.92, 42.95], [-8.54, -4.68, 42.72], [-2.93, 1.57, 42.62], [-8.85, -0.23, 42.29], [-6.3, -0.78, 42.07], [-0.49, 0.25, 41.87], [-6.95, -4.78, 41.84], [-2.8, -3.2, 41.77], [-7.06, 1.72, 41.78], [-2.34, -1.58, 41.5], [-7.59, -3.21, 41.08], [-5.46, -4.87, 40.88], [-6.68, -1.8, 40.78], [-0.75, -1.21, 40.73], [-4.08, 2.22, 40.53], [-3.2, -4.04, 40.36], [-5.15, -2.3, 40.22], [-6.58, 3.46, 39.93], [-1.82, 0.0, 39.75], [-7.76, -0.98, 39.77], [-4.78, -3.98, 39.46], [-5.33, 2.41, 39.44], [-1.08, -2.45, 39.44], [-5.85, 0.81, 39.37], [-4.22, -5.57, 38.7], [-6.32, -3.86, 38.55], [-1.62, 1.08, 38.49], [-7.42, 0.33, 38.54], [-3.94, -3.01, 38.16], [-8.7, -4.82, 37.95], [-3.09, 1.56, 37.94], [-8.89, -0.25, 37.68], [-6.33, -0.78, 37.69], [-0.69, 0.28, 37.25], [-7.17, -4.46, 37.14], [-2.88, -3.46, 36.9], [-7.01, 1.62, 37.24], [-2.3, -1.83, 36.43], [-7.83, -2.86, 36.76], [-6.89, -5.18, 35.69], [-6.64, -1.68, 36.23], [-0.67, -1.27, 36.47], [-3.35, -4.39, 35.65], [-5.26, -2.43, 35.85], [-7.48, -0.56, 35.3]], "largest_force_eV_per_A": 0.059}, "notes_on_the_results": {"warnings": ["Alone, the slab of V₂MoO₈ has states deep in its gap, as a face that isn't fully reconstructed does. Its bare levels, the dipole and the work may therefore be far from a real surface's, and so may the line-up where the crystals hardly bond.", "The slab of As₂O₅ carries a field, by which its levels are put 0.14 eV lower at the interface than in its middle. The values are less sure for that.", "As₂O₅'s bare levels, and so the dipole, are those of its partly filled plane, and may be far from a real surface's. So may the line-up, where the crystals hardly bond.", "The joined cell has rearranged, moving an atom of O in V₂MoO₈ by 2.1 Å and an atom of O in As₂O₅ by 1.5 Å, and another search could end elsewhere.", "The crystals have begun to react or mix, and the values include that. These atoms have lost at least half of their shortest bonds to their own crystal, and are bonded to the other: 1 O of V₂MoO₈ (from V to As).", "Alone, the slab of V₂MoO₈ has rearranged, moving an atom of O by 2.5 Å. Its bare levels are that slab's, and the work is measured against it."]}, "run_times": ["structure search with the learned potential PET-MAD and D3 (277 atoms): 1,019 s on 16 vCPUs (AMD EPYC).", "r²SCAN+rVV10 potentials and edges of a bulk crystal in our DFT code, 2 runs (11 to 28 atoms): 14 to 23 s each on 16 vCPUs (Intel Xeon).", "HSE06 band edges of a bulk crystal in our DFT code (11 atoms): 19 s on 16 vCPUs (Intel Xeon).", "HSE06 band edges of a bulk crystal in our DFT code (28 atoms): 14 s on 60 vCPUs (AMD EPYC).", "r²SCAN+rVV10 relaxation of a slab in our DFT code, 8 runs (112 to 277 atoms): 88 to 2,912 s each on 16 vCPUs (Intel Xeon).", "r²SCAN+rVV10 single point of a slab in our DFT code, 3 runs (277 atoms): 397 to 532 s each on 60 vCPUs (Intel Xeon).", "r²SCAN+rVV10 single point of a slab in our DFT code, 4 runs (112 to 165 atoms): 128 to 210 s each on 16 vCPUs (AMD EPYC, Intel Xeon)."]}